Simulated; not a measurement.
{"material": "P6₃/mmc Zr(10-10) on Pnna GeAsSe(001)", "family": "metals on semiconductors and insulators", "design": {"substrate": "GeAsSe", "film": "Zr", "fit": 1}, "method": "One abrupt interface between two stoichiometric slabs in vacuum, at 0 K, with the film strained to the substrate. Indices are on the axes of each space group's standard setting. Each crystal was relaxed beforehand in r²SCAN+rVV10 in VASP. The learned potential PET-MAD ranked its faces and endings, and with D3 chose the arrangement, and but for magnetic metals and some other magnets set the film's thinning and inner displacements and each slab's far face, which DFT holds as they are. r²SCAN+rVV10 in our DFT code (PAW, 480 eV, dipole correction) relaxed up to 6 Å on each side of the interface, and the same atoms of each slab alone, for up to three pairs of endings. The values are those of the pair with the highest work of separation less the cost of its two cuts, which is the potential's less what the bare slabs gain in DFT. Band edges are those of the unstrained bulk crystals in HSE06, plus any spin–orbit shift from r²SCAN in VASP, lined up by the atoms' potentials in each slab's middle, and followed to the interface along any field there.", "check_against_measurements": {"summary": "The barriers were compared with published measurements on 249 pairs, whatever face was measured and with a pair's two barriers related by its measured gap, and were 0.45 eV off for electrons and 0.53 for holes (root mean square), with the largest misses on wide gaps. Their differences between two substrates under one metal beat predicting none, though for electrons only narrowly without the gaps of over 5 eV, but those between two metals on one substrate didn't: they were 0.44 eV off against 0.38, though 70% of those measured at 0.2 eV or more had the right sign. The works were compared with those of 62 pairs, mostly from liquid drops on ceramics or glass and then raised by 28% (the median by which the solid metals' calculated surface energies exceed their liquids' measured surface tensions), and were 0.76 J/m² too high on average, most of all on nitrides, SiC and diamond, and their differences were worse than predicting none (1.04 against 0.54 J/m²). The dipole is unchecked. Where two metals' barriers were calculated to differ by 0.65 eV or more, the measured difference was typically a third of that, so a ranking of metals is the calculation's, and may not hold in real contacts. The 25 electron barriers that were calculated at 0.6 eV or less, with 1.5 eV or more for holes, were 0.5 eV too low on average. About a fifth of the library was added after this comparison: most of its magnets, ordered alloys and semimetals, every crystal of over 24 atoms, and those with Pr, Nd or a noble gas. Eleven electron barriers with those metals, seven of them Cr's, were then 0.77 eV off, or 0.43 without Cr on BN, which was 2.2 eV too low. Three more were stopped unfinished.", "properties": {"electron barrier": {"bar": "missed, with an error in a change of substrate of 0.63 eV, against a bar of 0.40 and 1.31 for predicting no change", "least_change_taken_as_resolved": "0.65 eV"}, "hole barrier": {"bar": "missed, with an error in a change of substrate of 0.80 eV, against a bar of 0.40 and 1.71 for predicting no change", "least_change_taken_as_resolved": "0.8 eV"}}, "failed": {"a barrier's change between two metals on one substrate": "an error of 0.44 eV, against a bar of 0.40 and 0.38 for predicting no change", "work of separation": "an error in a change of 1.04 J/m², against a bar of 0.45 and 0.54 for predicting no change"}}, "known_limit": "Against measurements of liquid metals on crystals with a gap, this method's works of separation did worse than predicting no change. They are those of ideal, clean faces, and can be many times the measured ones, above all on diamond, SiC and nitrides.", "warnings": ["Nothing tests how far the two crystals would react in time, or whether this interface could be grown. Other faces, endings or oxygen contents can give very different values."], "caution": "Some of these results are doubtful; see the notes after them.", "substrate": {"formula": "GeAsSe", "space_group": "Pnna", "lattice_lengths_A": [5.091, 10.189, 11.843], "face": "(001)", "cells_in_the_ending": 1, "outer_planes_before_relaxing": "As₂Se₂, Ge₃ at 1.6 Å, Ge at 1.8 Å", "on_the_relaxed_bare_face": "each element's outermost atom lies at a depth of 0.0 Å for Se, 0.3 Å for As and 1.5 Å for Ge", "hse06_gap_eV": 2.28, "r2scan_rvv10_gap_without_spin_orbit_coupling_eV": 1.83, "spin_orbit_coupling_included": true, "bare_ionisation_energy_eV": 6.04, "bare_electron_affinity_eV": 3.76}, "film": {"formula": "Zr", "space_group": "P6_3/mmc", "lattice_lengths_A": [3.236, 3.236, 5.14], "face": "(10-10)", "cells_in_the_ending": 1, "outer_planes_before_relaxing": "Zr, Zr at 0.9 Å, Zr at 2.8 Å", "note": "The lattice lengths are the unstrained crystal's, and the bare levels the strained film's.", "bare_work_function_eV": 3.91}, "fit": "3 cells of Zr(10-10) on 1 of GeAsSe(001), with [0001] along [100], in 51.9 Å² and 78 atoms; the film is strained by +4.9% and −0.9% in the plane and −1.9% along its normal", "values": {"electron_barrier_eV": 1.12, "hole_barrier_eV": 1.16, "work_of_separation_J_per_m2": 2.79, "shortest_distance_across_A": 2.61, "interface_dipole_eV": -0.97}, "standard_errors": {}, "definitions": {"electron_barrier_eV": "The substrate's conduction edge less the Fermi level.", "hole_barrier_eV": "The Fermi level less the substrate's valence edge.", "work_of_separation_J_per_m2": "The energy to part the interface into two relaxed slabs, with the film still strained.", "shortest_distance_across_A": "The shortest distance between an atom of the substrate and one of the film.", "interface_dipole_eV": "How far joining raises the film's levels against the substrate's, from where a common vacuum level puts them."}, "search": ["the learned potential PET-MAD, with D3's dispersion, relaxed 32 placings, and has a work of separation of 2.74 J/m² for this one", "GeAsSe ends, before relaxing and in one cell of its face, in As₂Se₂, Ge₃ at 1.6 Å, Ge at 1.8 Å", "Zr ends, before relaxing and in one cell of its face, in Zr, Zr at 0.9 Å, Zr at 2.8 Å"], "other_endings": [], "bonding": "shortest distance across 2.61 Å (Zr–Se, the film's atom first); contacts within 1.17 times their covalent radii and 0.7 Å of both atoms' shortest: Zr–Se 15.4 per nm² at 2.61–2.74 Å, Zr–As 11.6 per nm² at 2.68–3.12 Å, Zr–Ge 3.9 per nm² at 2.81–2.95 Å", "structure": {"cell_A": [[5.091, 0.0, 0.0], [0.0, 10.189, 0.0], [0.0, 0.0, 48.0]], "symbols": "Se Se As As Ge Ge Ge Ge As As Se Se Se Se As As Ge Ge Ge Ge As As Se Se Se Se As As Ge Ge Ge Ge As As Se Se Se Se As As Ge Ge Ge Ge As As Se Se Zr Zr Zr Zr Zr Zr Zr Zr Zr Zr Zr Zr Zr Zr Zr Zr Zr Zr Zr Zr Zr Zr Zr Zr Zr Zr Zr Zr Zr Zr", "substrate_atoms": 48, "positions_from_the_learned_potential_A": [[4.74, 1.58, 6.85], [2.9, 8.61, 6.85], [0.4, 5.96, 7.13], [2.15, 4.23, 7.13], [3.82, 10.19, 8.33], [1.52, 7.64, 8.53], [1.03, 2.56, 8.53], [3.82, 5.1, 8.73], [0.41, 9.31, 9.93], [2.15, 0.88, 9.93], [4.72, 3.49, 10.21], [2.92, 6.7, 10.21], [0.36, 6.69, 12.83], [2.18, 3.5, 12.83], [4.69, 0.87, 13.06], [2.95, 9.32, 13.06], [1.27, 5.09, 14.32], [3.6, 2.55, 14.49], [4.04, 7.64, 14.49], [1.27, 0.0, 14.67], [4.69, 4.22, 15.92], [2.95, 5.97, 15.92], [0.36, 8.6, 16.15], [2.18, 1.59, 16.15], [4.73, 1.59, 18.75], [2.91, 8.6, 18.75], [0.4, 5.97, 18.99], [2.15, 4.22, 18.99], [3.82, 0.0, 20.24], [1.5, 7.64, 20.41], [1.05, 2.55, 20.41], [3.82, 5.09, 20.59], [0.4, 9.32, 21.84], [2.15, 0.87, 21.84], [4.73, 3.5, 22.07], [2.91, 6.69, 22.07], [0.31, 6.94, 25.15], [2.28, 3.78, 25.18], [4.53, 0.89, 24.69], [2.92, 9.12, 24.58], [1.16, 5.3, 26.58], [3.27, 1.96, 26.58], [3.97, 8.25, 26.59], [1.48, 0.37, 25.9], [4.44, 4.75, 28.2], [2.74, 6.51, 28.08], [1.28, 9.39, 28.31], [1.21, 2.49, 28.52], [1.27, 7.57, 41.15], [3.81, 5.86, 40.5], [1.25, 5.87, 38.61], [3.8, 4.17, 37.88], [1.26, 7.58, 35.93], [3.8, 5.88, 35.1], [1.26, 5.91, 33.03], [3.81, 3.88, 32.41], [1.32, 7.59, 30.38], [3.88, 5.94, 30.57], [1.27, 0.77, 41.15], [3.81, 9.26, 40.5], [1.25, 9.27, 38.61], [3.8, 7.57, 37.88], [1.26, 0.79, 35.93], [3.8, 9.27, 35.1], [1.25, 9.32, 33.24], [3.79, 7.93, 32.38], [1.23, 0.74, 30.54], [3.84, 9.16, 29.27], [1.27, 4.17, 41.15], [3.81, 2.47, 40.5], [1.25, 2.48, 38.61], [3.8, 0.78, 37.88], [1.26, 4.18, 35.93], [3.8, 2.48, 35.1], [1.26, 2.47, 33.21], [3.79, 0.77, 32.32], [1.28, 4.26, 30.48], [3.74, 2.47, 29.4]], "relaxed_positions_A": [[4.74, 1.58, 6.85], [2.9, 8.61, 6.85], [0.4, 5.96, 7.13], [2.15, 4.23, 7.13], [3.82, 10.19, 8.33], [1.52, 7.64, 8.53], [1.03, 2.56, 8.53], [3.82, 5.1, 8.73], [0.41, 9.31, 9.93], [2.15, 0.88, 9.93], [4.72, 3.49, 10.21], [2.92, 6.7, 10.21], [0.36, 6.69, 12.83], [2.18, 3.5, 12.83], [4.69, 0.87, 13.06], [2.95, 9.32, 13.06], [1.27, 5.09, 14.32], [3.6, 2.55, 14.49], [4.04, 7.64, 14.49], [1.27, 0.0, 14.67], [4.69, 4.22, 15.92], [2.95, 5.97, 15.92], [0.36, 8.6, 16.15], [2.18, 1.59, 16.15], [4.73, 1.59, 18.75], [2.91, 8.6, 18.75], [0.4, 5.97, 18.99], [2.15, 4.22, 18.99], [3.82, 0.0, 20.24], [1.5, 7.64, 20.41], [1.05, 2.55, 20.41], [3.82, 5.09, 20.59], [0.4, 9.32, 21.84], [2.15, 0.87, 21.84], [4.73, 3.5, 22.07], [2.91, 6.69, 22.07], [0.25, 6.88, 25.13], [2.28, 3.75, 25.16], [4.48, 0.87, 24.64], [2.89, 9.11, 24.56], [1.15, 5.26, 26.59], [3.25, 1.95, 26.57], [3.96, 8.23, 26.57], [1.44, 0.37, 25.88], [4.4, 4.72, 28.2], [2.68, 6.5, 28.14], [1.33, 9.41, 28.36], [1.26, 2.5, 28.56], [1.27, 7.57, 41.19], [3.82, 5.87, 40.54], [1.26, 5.88, 38.65], [3.81, 4.18, 37.92], [1.26, 7.58, 35.97], [3.81, 5.88, 35.14], [1.24, 5.91, 33.02], [3.76, 3.9, 32.38], [1.36, 7.7, 30.51], [3.99, 6.01, 30.52], [1.27, 0.78, 41.19], [3.82, 9.26, 40.54], [1.26, 9.27, 38.65], [3.81, 7.57, 37.92], [1.26, 0.79, 35.97], [3.81, 9.28, 35.14], [1.26, 9.38, 33.32], [3.79, 7.93, 32.41], [1.3, 0.78, 30.59], [3.9, 9.16, 29.23], [1.27, 4.17, 41.19], [3.82, 2.47, 40.54], [1.26, 2.48, 38.65], [3.81, 0.78, 37.92], [1.26, 4.19, 35.97], [3.81, 2.49, 35.14], [1.24, 2.48, 33.24], [3.82, 0.76, 32.27], [1.32, 4.35, 30.4], [3.81, 2.41, 29.43]], "largest_force_eV_per_A": 0.059}, "notes_on_the_results": {"warnings": ["The joined cell has rearranged, moving an atom of Se in GeAsSe by 1.4 Å, and another search could end elsewhere.", "The crystals have begun to react or mix, and the values include that. These atoms have lost at least half of their shortest bonds to their own crystal, and are bonded to the other: 2 Se of GeAsSe (from Ge to Zr)."]}, "run_times": ["structure search with the learned potential PET-MAD and D3 (78 atoms): 173 s on 16 vCPUs (AMD EPYC).", "r²SCAN+rVV10 potentials and edges of a bulk crystal in our DFT code (24 atoms): 32 s on 16 vCPUs (Intel Xeon).", "HSE06 band edges of a bulk crystal in our DFT code (24 atoms): 33 s on 60 vCPUs (Intel Xeon).", "r²SCAN+rVV10 relaxation of a slab in our DFT code, 3 runs (30 to 78 atoms): 57 to 436 s each on 16 vCPUs (AMD EPYC, Intel Xeon).", "r²SCAN+rVV10 single point of a slab in our DFT code, 3 runs (30 to 78 atoms): 47 to 198 s each on 16 vCPUs (AMD EPYC, Intel Xeon)."]}